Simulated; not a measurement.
{"material": "Pm-3m Ti₃AlC(100) on F-43m BP(110)", "family": "metals on semiconductors and insulators", "design": {"substrate": "BP", "film": "Ti3AlC", "fit": 1}, "method": "One abrupt interface between two stoichiometric slabs in vacuum, at 0 K, with the film strained to the substrate. Indices are on the axes of each space group's standard setting. Each crystal was relaxed beforehand in r²SCAN+rVV10 in VASP. The learned potential PET-MAD ranked its faces and endings, and with D3 chose the arrangement, and but for magnetic metals and some other magnets set the film's thinning and inner displacements and each slab's far face, which DFT holds as they are. r²SCAN+rVV10 in our DFT code (PAW, 480 eV, dipole correction) relaxed up to 6 Å on each side of the interface, and the same atoms of each slab alone, for up to three pairs of endings. The values are those of the pair with the highest work of separation less the cost of its two cuts, which is the potential's less what the bare slabs gain in DFT. Band edges are those of the unstrained bulk crystals in HSE06, plus any spin–orbit shift from r²SCAN in VASP, lined up by the atoms' potentials in each slab's middle, and followed to the interface along any field there.", "check_against_measurements": {"summary": "The barriers were compared with published measurements on 249 pairs, whatever face was measured and with a pair's two barriers related by its measured gap, and were 0.45 eV off for electrons and 0.53 for holes (root mean square), with the largest misses on wide gaps. Their differences between two substrates under one metal beat predicting none, though for electrons only narrowly without the gaps of over 5 eV, but those between two metals on one substrate didn't: they were 0.44 eV off against 0.38, though 70% of those measured at 0.2 eV or more had the right sign. The works were compared with those of 62 pairs, mostly from liquid drops on ceramics or glass and then raised by 28% (the median by which the solid metals' calculated surface energies exceed their liquids' measured surface tensions), and were 0.76 J/m² too high on average, most of all on nitrides, SiC and diamond, and their differences were worse than predicting none (1.04 against 0.54 J/m²). The dipole is unchecked. Where two metals' barriers were calculated to differ by 0.65 eV or more, the measured difference was typically a third of that, so a ranking of metals is the calculation's, and may not hold in real contacts. The 25 electron barriers that were calculated at 0.6 eV or less, with 1.5 eV or more for holes, were 0.5 eV too low on average. About a fifth of the library was added after this comparison: most of its magnets, ordered alloys and semimetals, every crystal of over 24 atoms, and those with Pr, Nd or a noble gas. Eleven electron barriers with those metals, seven of them Cr's, were then 0.77 eV off, or 0.43 without Cr on BN, which was 2.2 eV too low. Three more were stopped unfinished.", "properties": {"electron barrier": {"bar": "missed, with an error in a change of substrate of 0.63 eV, against a bar of 0.40 and 1.31 for predicting no change", "least_change_taken_as_resolved": "0.65 eV"}, "hole barrier": {"bar": "missed, with an error in a change of substrate of 0.80 eV, against a bar of 0.40 and 1.71 for predicting no change", "least_change_taken_as_resolved": "0.8 eV"}}, "failed": {"a barrier's change between two metals on one substrate": "an error of 0.44 eV, against a bar of 0.40 and 0.38 for predicting no change", "work of separation": "an error in a change of 1.04 J/m², against a bar of 0.45 and 0.54 for predicting no change"}}, "known_limit": "Against measurements of liquid metals on crystals with a gap, this method's works of separation did worse than predicting no change. They are those of ideal, clean faces, and can be many times the measured ones, above all on diamond, SiC and nitrides. Our DFT code often warns that a k-mesh, which is shifted off Γ, lacks the crystal's symmetry. For 107 bulk crystals with that warning, the HSE06 gaps were within 0.1 eV of VASP's. Its effect on the slabs is untested.", "warnings": ["Nothing tests how far the two crystals would react in time, or whether this interface could be grown. Other faces, endings or oxygen contents can give very different values."], "substrate": {"formula": "BP", "space_group": "F-43m", "lattice_lengths_A": [4.527, 4.527, 4.527], "face": "(110)", "cells_in_the_ending": 1, "outer_planes_before_relaxing": "BP, BP at 1.6 Å", "on_the_relaxed_bare_face": "each element's outermost atom lies at a depth of 0.0 Å for P and 0.5 Å for B", "hse06_gap_eV": 1.95, "r2scan_rvv10_gap_without_spin_orbit_coupling_eV": 1.38, "spin_orbit_coupling_included": false, "bare_ionisation_energy_eV": 6.09, "bare_electron_affinity_eV": 4.14}, "film": {"formula": "Ti3AlC", "space_group": "Pm-3m", "lattice_lengths_A": [4.163, 4.163, 4.163], "face": "(100)", "cells_in_the_ending": 1, "outer_planes_before_relaxing": "Ti₂C, TiAl at 2.1 Å", "on_the_relaxed_bare_face": "each element's outermost atom lies at a depth of 0.0 Å for C, 0.3 Å for Ti and 2.2 Å for Al", "note": "The lattice lengths are the unstrained crystal's, and the bare levels the strained film's.", "bare_work_function_eV": 4.4}, "fit": "5 cells of Ti₃AlC(100) on 6 of BP(110), with [02-1] along [001], in 86.9 Å² and 243 atoms; the film is strained by +3.2% and −2.7% in the plane and +0.1% along its normal", "values": {"electron_barrier_eV": 1.22, "hole_barrier_eV": 0.73, "work_of_separation_J_per_m2": 2.56, "shortest_distance_across_A": 1.68, "interface_dipole_eV": -0.96}, "standard_errors": {"work_of_separation_J_per_m2": 0.01, "electron_barrier_eV": 0.08, "hole_barrier_eV": 0.08, "interface_dipole_eV": 0.41, "shortest_distance_across_A": 0.23}, "definitions": {"electron_barrier_eV": "The substrate's conduction edge less the Fermi level.", "hole_barrier_eV": "The Fermi level less the substrate's valence edge.", "work_of_separation_J_per_m2": "The energy to part the interface into two relaxed slabs, with the film still strained.", "shortest_distance_across_A": "The shortest distance between an atom of the substrate and one of the film.", "interface_dipole_eV": "How far joining raises the film's levels against the substrate's, from where a common vacuum level puts them.", "standard_errors": "Rough allowances for tied endings, a field in a slab, charge in r²SCAN's bands or a semimetal's gap on the k-mesh. They aren't statistical, and leave out the method's own error."}, "search": ["the learned potential PET-MAD, with D3's dispersion, relaxed 32 placings of 2 pairs of endings, and has a work of separation of 2.71 J/m² for this one", "BP ends, before relaxing and in one cell of its face, in BP, BP at 1.6 Å", "Ti₃AlC ends, before relaxing and in one cell of its face, in Ti₂C, TiAl at 2.1 Å"], "other_endings": ["in the same DFT with Ti₃AlC ending in TiAl, Ti₂C at 2.1 Å, which ranks 0.02 J/m² behind: electron barrier 1.39 eV, hole barrier 0.56 eV, dipole −1.78 eV and work of separation 2.54 J/m², with a bare work function of 3.75 eV for Ti₃AlC and Ti–B nearest across (its joined cell's furthest atom, of Ti, moved 0.30 Å)", "another pair of endings ties with the first, in this ranking or in the potential's alone, so its values could have come first"], "bonding": "shortest distance across 1.68 Å (C–B, the film's atom first); contacts within 1.17 times their covalent radii and 0.7 Å of both atoms' shortest: C–B 2.3 per nm² at 1.68–1.73 Å, Ti–B 11.5 per nm² at 2.27–2.69 Å, Ti–P 17.3 per nm² at 2.31–2.97 Å", "structure": {"cell_A": [[0.0, 9.054, 0.0], [-9.603, 0.0, 0.0], [0.0, 0.0, 48.0]], "symbols": "B P B P B P B P B P B P B P B P B P B P B P B P B P B P B P B P B P B P B P B P B P B P B P B P B P B P B P B P B P B P B P B P B P B P B P B P B P B P B P B P B P B P B P B P B P B P B P B P B P B P B P B P B P B P B P B P B P B P B P B P B P B P B P B P B P B P B P B P B P B P B P B P B P B P B P B P B P B P B P B P B P B P B P B P Ti Al Ti Ti C Ti Al Ti Ti C Ti Al Ti Ti C Ti Al Ti Ti C Ti Al Ti Ti C Ti Al Ti Ti C Ti Al Ti Ti C Ti Al Ti Ti C Ti Al Ti Ti C Ti Al Ti Ti C Ti Al Ti Ti C Ti Al Ti Ti C Ti Al Ti Ti C Ti Al Ti Ti C Ti Al Ti Ti C", "substrate_atoms": 168, "positions_from_the_learned_potential_A": [[-4.8, 2.03, 7.83], [-6.4, 1.09, 7.36], [-6.4, 0.0, 9.08], [-4.8, 3.43, 9.1], [-4.8, 2.26, 10.71], [-6.4, 1.13, 10.7], [-6.4, 0.0, 12.3], [-4.8, 3.4, 12.3], [-4.8, 2.26, 13.9], [-6.4, 1.13, 13.9], [-6.4, 0.0, 15.5], [-4.8, 3.4, 15.5], [-4.8, 2.26, 17.1], [-6.4, 1.13, 17.1], [-6.4, 0.0, 18.7], [-4.8, 3.4, 18.7], [-4.8, 2.26, 20.3], [-6.4, 1.13, 20.3], [-6.4, 0.0, 21.9], [-4.8, 3.4, 21.9], [-4.8, 2.26, 23.51], [-6.4, 1.13, 23.52], [-6.4, 0.02, 25.14], [-4.81, 3.39, 25.11], [-4.82, 2.31, 26.76], [-6.4, 1.15, 26.81], [-6.38, 8.95, 28.34], [-4.77, 3.59, 28.33], [-4.8, 6.56, 7.83], [-6.4, 5.61, 7.36], [-6.4, 4.53, 9.08], [-4.8, 7.95, 9.1], [-4.8, 6.79, 10.71], [-6.4, 5.66, 10.7], [-6.4, 4.53, 12.3], [-4.8, 7.92, 12.3], [-4.8, 6.79, 13.9], [-6.4, 5.66, 13.9], [-6.4, 4.53, 15.5], [-4.8, 7.92, 15.5], [-4.8, 6.79, 17.1], [-6.4, 5.66, 17.1], [-6.4, 4.53, 18.7], [-4.8, 7.92, 18.7], [-4.8, 6.79, 20.3], [-6.4, 5.66, 20.3], [-6.4, 4.53, 21.9], [-4.8, 7.92, 21.9], [-4.81, 6.79, 23.5], [-6.41, 5.66, 23.52], [-6.41, 4.5, 25.14], [-4.81, 7.93, 25.09], [-4.79, 6.75, 26.64], [-6.43, 5.67, 26.73], [-6.6, 4.82, 28.53], [-4.78, 7.87, 28.21], [-1.6, 2.03, 7.83], [-3.2, 1.09, 7.36], [-3.2, 0.0, 9.08], [-1.6, 3.43, 9.1], [-1.6, 2.26, 10.71], [-3.2, 1.13, 10.7], [-3.2, 0.0, 12.3], [-1.6, 3.4, 12.3], [-1.6, 2.26, 13.9], [-3.2, 1.13, 13.9], [-3.2, 0.0, 15.5], [-1.6, 3.4, 15.5], [-1.6, 2.26, 17.1], [-3.2, 1.13, 17.1], [-3.2, 0.0, 18.7], [-1.6, 3.4, 18.7], [-1.6, 2.26, 20.3], [-3.2, 1.13, 20.3], [-3.2, 0.0, 21.9], [-1.6, 3.4, 21.9], [-1.6, 2.25, 23.48], [-3.21, 1.13, 23.51], [-3.22, 0.01, 25.12], [-1.6, 3.38, 25.05], [-1.63, 2.27, 26.62], [-3.21, 1.16, 26.75], [-3.13, 9.02, 28.29], [-1.63, 3.38, 28.2], [-1.6, 6.56, 7.83], [-3.2, 5.61, 7.36], [-3.2, 4.53, 9.08], [-1.6, 7.95, 9.1], [-1.6, 6.79, 10.71], [-3.2, 5.66, 10.7], [-3.2, 4.53, 12.3], [-1.6, 7.92, 12.3], [-1.6, 6.79, 13.9], [-3.2, 5.66, 13.9], [-3.2, 4.53, 15.5], [-1.6, 7.92, 15.5], [-1.6, 6.79, 17.1], [-3.2, 5.66, 17.1], [-3.2, 4.53, 18.7], [-1.6, 7.92, 18.7], [-1.6, 6.79, 20.3], [-3.2, 5.66, 20.3], [-3.2, 4.53, 21.9], [-1.6, 7.92, 21.9], [-1.6, 6.79, 23.49], [-3.21, 5.67, 23.5], [-3.2, 4.51, 25.07], [-1.6, 7.94, 25.07], [-1.56, 6.74, 26.59], [-3.17, 5.65, 26.66], [-3.19, 4.65, 28.32], [-1.56, 7.84, 28.17], [-8.0, 2.03, 7.83], [-9.6, 1.09, 7.36], [-9.6, 0.0, 9.08], [-8.0, 3.43, 9.1], [-8.0, 2.26, 10.71], [-9.6, 1.13, 10.7], [0.0, 0.0, 12.3], [-8.0, 3.4, 12.3], [-8.0, 2.26, 13.9], [0.0, 1.13, 13.9], [0.0, 0.0, 15.5], [-8.0, 3.4, 15.5], [-8.0, 2.26, 17.1], [0.0, 1.13, 17.1], [0.0, 0.0, 18.7], [-8.0, 3.4, 18.7], [-8.0, 2.26, 20.3], [0.0, 1.13, 20.3], [0.0, 0.0, 21.9], [-8.0, 3.4, 21.9], [-8.0, 2.26, 23.51], [-9.6, 1.13, 23.52], [-9.6, 0.02, 25.14], [-8.0, 3.37, 25.12], [-8.01, 2.27, 26.75], [-0.02, 1.16, 26.79], [-9.53, 9.03, 28.48], [-8.02, 3.35, 28.45], [-8.0, 6.56, 7.83], [-9.6, 5.61, 7.36], [-9.6, 4.53, 9.08], [-8.0, 7.95, 9.1], [-8.0, 6.79, 10.71], [-9.6, 5.66, 10.7], [0.0, 4.53, 12.3], [-8.0, 7.92, 12.3], [-8.0, 6.79, 13.9], [0.0, 5.66, 13.9], [0.0, 4.53, 15.5], [-8.0, 7.92, 15.5], [-8.0, 6.79, 17.1], [0.0, 5.66, 17.1], [0.0, 4.53, 18.7], [-8.0, 7.92, 18.7], [-8.0, 6.79, 20.3], [0.0, 5.66, 20.3], [0.0, 4.53, 21.9], [-8.0, 7.92, 21.9], [-8.0, 6.8, 23.49], [-9.6, 5.66, 23.49], [-9.6, 4.5, 25.07], [-8.0, 7.94, 25.07], [-8.02, 6.76, 26.6], [-9.58, 5.61, 26.66], [-0.07, 4.56, 28.29], [-7.98, 7.89, 28.13], [-3.24, 7.42, 40.64], [-6.12, 8.33, 40.56], [-4.2, 0.18, 38.63], [-5.16, 6.52, 38.61], [-3.24, 7.42, 38.63], [-3.24, 7.42, 36.56], [-6.12, 8.33, 36.55], [-4.25, 0.16, 34.52], [-5.15, 6.49, 34.53], [-3.24, 7.43, 34.5], [-3.3, 7.32, 32.48], [-6.16, 8.36, 32.44], [-4.47, 8.97, 30.28], [-4.69, 5.95, 29.96], [-3.19, 7.22, 30.5], [-9.0, 0.18, 40.64], [-2.28, 1.09, 40.56], [-0.36, 1.99, 38.63], [-1.32, 8.33, 38.61], [-9.0, 0.18, 38.63], [-9.0, 0.18, 36.56], [-2.28, 1.09, 36.55], [-0.35, 2.0, 34.52], [-1.31, 8.33, 34.45], [-9.01, 0.18, 34.43], [-9.1, 0.27, 32.32], [-2.31, 1.13, 32.42], [-0.37, 2.18, 30.14], [-1.57, 8.59, 30.34], [-9.16, 0.26, 30.12], [-1.32, 3.8, 40.64], [-4.2, 4.71, 40.56], [-2.28, 5.61, 38.63], [-3.24, 2.9, 38.61], [-1.32, 3.8, 38.63], [-1.32, 3.8, 36.56], [-4.2, 4.71, 36.55], [-2.28, 5.62, 34.55], [-3.23, 2.87, 34.55], [-1.31, 3.81, 34.53], [-1.41, 3.84, 32.52], [-4.17, 4.63, 32.41], [-1.84, 5.75, 29.93], [-3.23, 2.93, 30.17], [-1.23, 3.93, 30.6], [-7.08, 5.61, 40.64], [-0.36, 6.52, 40.56], [-8.04, 7.43, 38.63], [-9.0, 4.71, 38.61], [-7.08, 5.61, 38.63], [-7.08, 5.61, 36.56], [-0.36, 6.52, 36.55], [-8.01, 7.44, 34.38], [-8.99, 4.72, 34.45], [-7.07, 5.62, 34.43], [-6.83, 5.58, 32.31], [-0.33, 6.56, 32.35], [-7.87, 7.44, 30.44], [-8.86, 4.79, 30.47], [-6.82, 5.59, 29.99], [-5.16, 1.99, 40.64], [-8.04, 2.9, 40.56], [-6.12, 3.8, 38.63], [-7.08, 1.08, 38.61], [-5.16, 1.99, 38.63], [-5.16, 1.99, 36.56], [-8.04, 2.9, 36.55], [-6.11, 3.81, 34.49], [-7.11, 1.11, 34.5], [-5.17, 1.99, 34.51], [-5.07, 1.94, 32.47], [-8.04, 2.91, 32.43], [-6.12, 3.59, 30.42], [-7.12, 1.12, 30.31], [-5.15, 1.8, 30.41]], "relaxed_positions_A": [[-4.8, 2.03, 7.83], [-6.4, 1.09, 7.36], [-6.4, 0.0, 9.08], [-4.8, 3.43, 9.1], [-4.8, 2.26, 10.71], [-6.4, 1.13, 10.7], [-6.4, 0.0, 12.3], [-4.8, 3.4, 12.3], [-4.8, 2.26, 13.9], [-6.4, 1.13, 13.9], [-6.4, 0.0, 15.5], [-4.8, 3.4, 15.5], [-4.8, 2.26, 17.1], [-6.4, 1.13, 17.1], [-6.4, 0.0, 18.7], [-4.8, 3.4, 18.7], [-4.8, 2.26, 20.3], [-6.4, 1.13, 20.3], [-6.4, 0.0, 21.9], [-4.8, 3.4, 21.9], [-4.8, 2.26, 23.51], [-6.4, 1.13, 23.52], [-6.4, 0.02, 25.15], [-4.8, 3.39, 25.12], [-4.82, 2.32, 26.76], [-6.39, 1.15, 26.8], [-6.37, 8.98, 28.35], [-4.76, 3.6, 28.32], [-4.8, 6.56, 7.83], [-6.4, 5.61, 7.36], [-6.4, 4.53, 9.08], [-4.8, 7.95, 9.1], [-4.8, 6.79, 10.71], [-6.4, 5.66, 10.7], [-6.4, 4.53, 12.3], [-4.8, 7.92, 12.3], [-4.8, 6.79, 13.9], [-6.4, 5.66, 13.9], [-6.4, 4.53, 15.5], [-4.8, 7.92, 15.5], [-4.8, 6.79, 17.1], [-6.4, 5.66, 17.1], [-6.4, 4.53, 18.7], [-4.8, 7.92, 18.7], [-4.8, 6.79, 20.3], [-6.4, 5.66, 20.3], [-6.4, 4.53, 21.9], [-4.8, 7.92, 21.9], [-4.81, 6.79, 23.5], [-6.41, 5.66, 23.52], [-6.41, 4.5, 25.14], [-4.81, 7.92, 25.09], [-4.79, 6.73, 26.64], [-6.44, 5.65, 26.74], [-6.56, 4.78, 28.54], [-4.8, 7.84, 28.21], [-1.6, 2.03, 7.83], [-3.2, 1.09, 7.36], [-3.2, 0.0, 9.08], [-1.6, 3.43, 9.1], [-1.6, 2.26, 10.71], [-3.2, 1.13, 10.7], [-3.2, 0.0, 12.3], [-1.6, 3.4, 12.3], [-1.6, 2.26, 13.9], [-3.2, 1.13, 13.9], [-3.2, 0.0, 15.5], [-1.6, 3.4, 15.5], [-1.6, 2.26, 17.1], [-3.2, 1.13, 17.1], [-3.2, 0.0, 18.7], [-1.6, 3.4, 18.7], [-1.6, 2.26, 20.3], [-3.2, 1.13, 20.3], [-3.2, 0.0, 21.9], [-1.6, 3.4, 21.9], [-1.6, 2.25, 23.49], [-3.2, 1.13, 23.51], [-3.21, 0.01, 25.14], [-1.6, 3.38, 25.06], [-1.63, 2.27, 26.64], [-3.21, 1.15, 26.78], [-3.14, 8.99, 28.31], [-1.62, 3.38, 28.22], [-1.6, 6.56, 7.83], [-3.2, 5.61, 7.36], [-3.2, 4.53, 9.08], [-1.6, 7.95, 9.1], [-1.6, 6.79, 10.71], [-3.2, 5.66, 10.7], [-3.2, 4.53, 12.3], [-1.6, 7.92, 12.3], [-1.6, 6.79, 13.9], [-3.2, 5.66, 13.9], [-3.2, 4.53, 15.5], [-1.6, 7.92, 15.5], [-1.6, 6.79, 17.1], [-3.2, 5.66, 17.1], [-3.2, 4.53, 18.7], [-1.6, 7.92, 18.7], [-1.6, 6.79, 20.3], [-3.2, 5.66, 20.3], [-3.2, 4.53, 21.9], [-1.6, 7.92, 21.9], [-1.6, 6.8, 23.49], [-3.2, 5.66, 23.5], [-3.2, 4.51, 25.08], [-1.59, 7.94, 25.09], [-1.55, 6.74, 26.6], [-3.16, 5.65, 26.67], [-3.17, 4.67, 28.34], [-1.56, 7.82, 28.18], [-8.0, 2.03, 7.83], [-9.6, 1.09, 7.36], [-9.6, 0.0, 9.08], [-8.0, 3.43, 9.1], [-8.0, 2.26, 10.71], [-9.6, 1.13, 10.7], [0.0, 0.0, 12.3], [-8.0, 3.4, 12.3], [-8.0, 2.26, 13.9], [0.0, 1.13, 13.9], [0.0, 0.0, 15.5], [-8.0, 3.4, 15.5], [-8.0, 2.26, 17.1], [0.0, 1.13, 17.1], [0.0, 0.0, 18.7], [-8.0, 3.4, 18.7], [-8.0, 2.26, 20.3], [0.0, 1.13, 20.3], [0.0, 0.0, 21.9], [-8.0, 3.4, 21.9], [-8.0, 2.26, 23.51], [-9.6, 1.13, 23.52], [-9.6, 0.02, 25.16], [-8.0, 3.38, 25.12], [-8.0, 2.27, 26.75], [-0.02, 1.16, 26.82], [-9.53, 9.03, 28.48], [-8.01, 3.26, 28.48], [-8.0, 6.56, 7.83], [-9.6, 5.61, 7.36], [-9.6, 4.53, 9.08], [-8.0, 7.95, 9.1], [-8.0, 6.79, 10.71], [-9.6, 5.66, 10.7], [0.0, 4.53, 12.3], [-8.0, 7.92, 12.3], [-8.0, 6.79, 13.9], [0.0, 5.66, 13.9], [0.0, 4.53, 15.5], [-8.0, 7.92, 15.5], [-8.0, 6.79, 17.1], [0.0, 5.66, 17.1], [0.0, 4.53, 18.7], [-8.0, 7.92, 18.7], [-8.0, 6.79, 20.3], [0.0, 5.66, 20.3], [0.0, 4.53, 21.9], [-8.0, 7.92, 21.9], [-8.0, 6.8, 23.5], [-9.6, 5.66, 23.5], [-9.6, 4.5, 25.08], [-8.0, 7.94, 25.1], [-8.01, 6.76, 26.64], [-9.57, 5.6, 26.68], [-0.06, 4.55, 28.33], [-7.97, 7.9, 28.17], [-3.25, 7.42, 40.7], [-6.13, 8.33, 40.62], [-4.21, 0.18, 38.69], [-5.17, 6.51, 38.67], [-3.25, 7.42, 38.69], [-3.25, 7.42, 36.62], [-6.13, 8.32, 36.61], [-4.25, 0.16, 34.57], [-5.16, 6.48, 34.58], [-3.25, 7.42, 34.55], [-3.32, 7.35, 32.51], [-6.16, 8.35, 32.5], [-4.49, 8.99, 30.27], [-4.67, 5.96, 30.01], [-3.18, 7.23, 30.56], [-9.01, 0.18, 40.7], [-2.29, 1.08, 40.62], [-0.37, 1.99, 38.69], [-1.33, 8.32, 38.67], [-9.01, 0.18, 38.69], [-9.01, 0.18, 36.62], [-2.29, 1.08, 36.61], [-0.36, 1.99, 34.58], [-1.33, 8.33, 34.5], [-9.02, 0.17, 34.48], [-9.08, 0.29, 32.34], [-2.32, 1.12, 32.5], [-0.33, 2.19, 30.11], [-1.56, 8.57, 30.37], [-9.16, 0.25, 30.15], [-1.33, 3.8, 40.7], [-4.21, 4.71, 40.62], [-2.29, 5.61, 38.69], [-3.25, 2.89, 38.67], [-1.33, 3.8, 38.69], [-1.33, 3.8, 36.62], [-4.21, 4.7, 36.61], [-2.27, 5.61, 34.59], [-3.25, 2.87, 34.6], [-1.32, 3.8, 34.57], [-1.38, 3.81, 32.55], [-4.16, 4.63, 32.49], [-1.8, 5.77, 29.98], [-3.23, 2.99, 30.18], [-1.27, 3.91, 30.63], [-7.09, 5.61, 40.7], [-0.37, 6.52, 40.62], [-8.05, 7.42, 38.69], [-9.01, 4.7, 38.67], [-7.09, 5.61, 38.69], [-7.09, 5.61, 36.62], [-0.37, 6.51, 36.61], [-8.04, 7.43, 34.42], [-9.0, 4.71, 34.49], [-7.1, 5.61, 34.48], [-6.82, 5.56, 32.34], [-0.34, 6.53, 32.42], [-7.91, 7.36, 30.49], [-8.84, 4.77, 30.5], [-6.83, 5.61, 29.97], [-5.17, 1.99, 40.7], [-8.05, 2.9, 40.62], [-6.13, 3.8, 38.69], [-7.09, 1.08, 38.67], [-5.17, 1.99, 38.69], [-5.17, 1.99, 36.62], [-8.05, 2.89, 36.61], [-6.12, 3.81, 34.54], [-7.12, 1.1, 34.54], [-5.19, 1.99, 34.56], [-5.13, 1.95, 32.51], [-8.05, 2.91, 32.48], [-6.09, 3.62, 30.43], [-7.12, 1.19, 30.27], [-5.15, 1.81, 30.49]], "largest_force_eV_per_A": 0.079}, "run_times": ["structure search with the learned potential PET-MAD and D3 (243 atoms): 956 s on 16 vCPUs (AMD EPYC).", "r²SCAN+rVV10 potentials and edges of a bulk crystal in our DFT code (2 atoms): 6 s on 16 vCPUs (Intel Xeon).", "HSE06 band edges of a bulk crystal in our DFT code (2 atoms): 7 s on 16 vCPUs (Intel Xeon).", "r²SCAN+rVV10 relaxation of a slab in our DFT code, 5 runs (75 to 243 atoms): 46 to 1,303 s each on 16 vCPUs (AMD EPYC, Intel Xeon).", "r²SCAN+rVV10 single point of a slab in our DFT code, 2 runs (243 atoms): 261 to 281 s each on 60 vCPUs (Intel Xeon).", "r²SCAN+rVV10 single point of a slab in our DFT code, 3 runs (75 to 168 atoms): 50 to 196 s each on 16 vCPUs (Intel Xeon)."]}